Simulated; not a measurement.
{"series": "The slip by [1 0 0] on (0 0 1) in C11b crystals", "what_changes": "the crystal", "about": "These values are gathered from the members' own records, and the series may have further members that aren't given here. A pair of members is compared in the methods that have both. The methods disagree on it if two put it in opposite orders, each by more than any stated margin, and it's otherwise too close to tell if one is within that margin. Signs are counted likewise. A percentage is null where the mean size is within the margin. Agreement between methods doesn't show that they're right.", "quantities": [{"quantity": "the highest energy on the straight path, in mJ/m²", "methods_and_checks": ["r²SCAN relaxed a member in the DFT code, with plane waves and PAW, and any other functional is a single point on that structure, scaled to its own volume but for HSE06 and TASK. The energy of slip hasn't been checked against measurements."], "members": [{"member": "MoSi2", "r2SCAN": 3153.0, "PBEsol": 3168.0, "RPBE": 2852.0, "LDA": 3186.0}, {"member": "WSi2", "r2SCAN": 3447.0, "PBEsol": 3389.0, "RPBE": 3066.0, "LDA": 3416.0}], "agreement": {"margin": 5.0, "all methods": {"on_each_member's_sign": {"agree": 2, "disagree": 0}, "on_each_pair's_order": {"agree": 1, "disagree": 0}}, "PBEsol against r2SCAN": {"on_each_member's_sign": {"agree": 2, "disagree": 0}, "on_each_pair's_order": {"agree": 1, "disagree": 0}, "mean_difference": -21.5, "mean_absolute_difference_as_percent_of_the_mean_size": 1.1, "mean_absolute_difference_in_changes_between_members_as_percent_of_their_mean_size": 24.8}, "RPBE against r2SCAN": {"on_each_member's_sign": {"agree": 2, "disagree": 0}, "on_each_pair's_order": {"agree": 1, "disagree": 0}, "mean_difference": -341.0, "mean_absolute_difference_as_percent_of_the_mean_size": 10.3, "mean_absolute_difference_in_changes_between_members_as_percent_of_their_mean_size": 27.2}, "LDA against r2SCAN": {"on_each_member's_sign": {"agree": 2, "disagree": 0}, "on_each_pair's_order": {"agree": 1, "disagree": 0}, "mean_difference": 1.0, "mean_absolute_difference_as_percent_of_the_mean_size": 1.0, "mean_absolute_difference_in_changes_between_members_as_percent_of_their_mean_size": 21.8}}}]}